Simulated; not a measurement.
{"formula": "Fr3(B12H12)Cl", "space_group": "R-3m", "property": "effective masses", "method": {"name": "r²SCAN without spin–orbit coupling or phonons, as the bare bands' conductivity masses, averaged over each edge's carriers at 300 K", "program": "The DFT code and BoltzTraP2 26.3.1", "known_error": "In our tests against HSE06 with spin–orbit coupling, r²SCAN's mean masses were 8% off for the electrons of 12 semiconductors and 13% off for the holes of nine, which were mostly too light."}, "notes": ["A carrier's mass is the harmonic mean over directions.", "The distance to the next band is the least at one k-point, among the states within 0.1 eV of the edge.", "Spin–orbit coupling on its heavy atoms can change the masses markedly.", "Coordinates of k are in the reciprocal axes of the conventional cell.", "The remaining notes are on the crystal's structure and ground state.", "Nearly all the compounds of Fr from which the hull is built are copies of like elements' compounds, so a missing competing phase is likelier than usual.", "The gap in r²SCAN is typically 20 to 30% too narrow, by our tests."], "values": {"electron_mass_mₑ": 0.42, "electron_masses_by_direction_mₑ": {"in the ab plane": 0.4, "along c": 0.46}, "electron_density_of_states_mass_mₑ": 0.41, "effective_density_of_conduction_states_at_300_K_per_cm3": 6.6e+18, "conduction_bottom_at": "Γ", "distance_to_the_next_conduction_band_eV": 0.71, "hole_mass_mₑ": 2.7, "hole_masses_by_direction_mₑ": {"in the ab plane": 2.5, "along c": 2.9}, "hole_density_of_states_mass_mₑ": 16, "effective_density_of_valence_states_at_300_K_per_cm3": 1.6e+21, "valence_top_at": "zone-boundary point k = (0.5, 0, 0.5)", "distance_to_the_next_valence_band_eV": 0.0}, "structure": {"cell": {"a": 10.53, "c": 12.008}, "sites": [["Fr", "9d", 0.5, 0, 0.5], ["B", "18h", 0.0562, 0.9438, 0.3882], ["B", "18h", 0.0909, 0.9091, 0.5265], ["H", "18h", 0.0965, 0.9035, 0.3097], ["H", "18h", 0.1554, 0.8446, 0.5462], ["Cl", "3a", 0, 0, 0]], "relaxed_in": "r²SCAN", "starting_structure": "a guess, made by putting other elements into another crystal's structure, with its cell estimated from like compounds, by learned potentials and a fit to DFT's volumes"}, "ground_state": {"method": "r²SCAN", "program": "dft", "energy_above_hull_meV_per_atom": 0, "magnetic_order": "none"}, "notes_on_the_results": {"notes": ["The valence band comes within 0.02 eV of its top at Γ too."]}, "run_times": {"this_property": ["r²SCAN single point with band energies, 6 runs (28 atoms, 32 k-points): from 14 s (bands at 23 k-points) to 51 s (bands at 320 k-points) on 16 vCPUs, summing to 3.5 min.", "BoltzTraP2, band interpolation and Boltzmann transport (28 atoms, 6 bands, 645 irreducible k-points): 9 s on 4 vCPUs (Intel Xeon).", "Together these used 56 vCPU-minutes."]}}